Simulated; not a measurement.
{"reaction": "NbF4I + HI → NbF3I2 + HF", "what": "Protolysis in the gas: the I of HI takes the place of F on Nb, and that leaves with its H.", "about": "One reaction of two uncharged molecules in the gas. The first is a precursor for atomic layer or chemical vapour deposition, a fragment of one or the product of its earlier exchanges, and the other a co-reactant, etchant, by-product or radical that it may meet. Such reactions run where doses overlap, and are only analogues of those on a surface. The reaction was listed by rule, so the same pair may react faster in another way, and its molecules may never have been made. Each is taken as a monomer, though some, such as BH3 and many of Al's, dimerise. Formulas show which atoms are joined, and no multiple bonds.", "method": {"program": "PySCF 2.15.1, in Gaussian basis sets with density fitting. Elements beyond Kr have scalar-relativistic core potentials, and lighter ones no relativity.", "search": "The learned potential OrbMol-v2 searched each molecule's shapes, conformers and spins. It sought the path from random guesses with the bonds half made, and by drawing the free molecules together, and followed each saddle down on both sides. Isomers of one complex are taken to interconvert freely.", "structures": "The lowest few forms of each molecule and the lowest path's saddles were relaxed in ωB97X-D3(BJ), in def2-TZVP with def2-SVP on C and H. So were that path's intermediates, and the reactants' complex and the deepest one where the potential binds them by over 34 kJ/mol, in one whole spin. That functional also gave the harmonic vibrations (by finite differences), the dipoles, the Mayer bond orders and the Hirshfeld charges, whose free atoms are spherical, spin-restricted Hartree–Fock ones.", "energies": "Single points on those structures in def2-TZVPD, with no counterpoise correction. ωB97M-V is the main method, and each molecule has the spin that is lowest in it. Open shells are unrestricted, and so is a singlet saddle, pair's complex or molecule with a partly filled d shell, where ωB97X-D3(BJ) finds that lower. Those states were tested for stability only in that functional, from which the others start. The d⁰ molecules of Cr, Ru and Os were tested too, unless a doubt says otherwise, but are taken as open shells only where all four functionals prefer that by 8 kJ/mol or more, since exact exchange favours it. Other singlet molecules are restricted and untested. r²SCAN has no exact exchange, and usually puts barriers too low. Spin–orbit coupling is left out, but for the levels of free O, OH and halogen atoms, which are from separate first-order PBE0 runs in our DFT code.", "CCSD(T)": "On restricted Hartree–Fock orbitals with a frozen core, in def2-TZVPP, plus MP2's change on going to def2-QZVPP. It isn't extrapolated to a complete basis. Transition metals' outer s and p shells, and the d shells of Ga to Br and In to I, are correlated in these valence bases with no counterpoise correction, which overbinds their saddles and complexes (by up to 26 kJ/mol, or 39%, in a few tests in MP2).", "thermal_terms": "Ideal gases at 1 bar, of rigid rotors with unscaled harmonic vibrations, each in one conformer. The entropy of modes under about 100 cm⁻¹ is damped by Grimme's formula. All the methods share these terms.", "rates": "Transition-state theory from the free reactants over each saddle, with Eckart's tunnelling. That is in series with their meeting, as hard spheres 5 Å across, and with the products' parting, by detailed balance with such a meeting (or for a single product, with its falling apart at kT/h). They're forward rates, in the limit of high pressure, with any complex in a steady state. An error of 10 kJ/mol changes one eightfold at 300 °C. The shared entropies' error can be tenfold too, and isn't in the spread."}, "known_errors": ["Against measurements on small molecules, ωB97M-V missed three of our five marks. Its reaction enthalpies are off by 7 kJ/mol on average (8%) in 27 cases with no transition metal, which passed, and by 20 (24%) in 14 with one, which missed. Its 16 rates of abstraction are off threefold on average, which passed. Its 12 other rates are off twentyfold, and their changes between like cases by 106%, which missed. The worst are its only two of transition metals: Ti(NMe2)4 with NH3 is ten million times too slow, for no known reason, and Fe(CO)4 with H2, which changes spin, 20,000 times too fast. Its 20 activation energies are off by 7 kJ/mol (42%), which missed. In that order CCSD(T), which lacks that Ti case, is off by 6%, 16%, elevenfold, eightfold and 21%. Four more cases have no calculated rate. Nearly all the rates are of silanes and germanes, and none is of Mo, W, Ru, Rh or Ir, nor of an exchange between centres, a silylation, an addition to an oxo or a transfer of O.", "In 47 random cases with a rate, most of them small, a separate search from other random starts gave one over ten times higher in 1 (2%), by 300,000 times, and over ten times lower in 2.", "DFT refines only the potential's lowest saddle for a stage, unless that fails. "], "molecules": {"NbF4I": {"spin": "singlet", "reacting_bonds": ["Nb–F 1.84 Å, order 0.97"], "charges_e": ["Nb +0.98"], "dipole_D": 1.8, "symmetry_number": 2}, "HI": {"spin": "singlet", "reacting_bonds": ["H–I 1.61 Å, order 0.99"], "dipole_D": 0.51, "symmetry_number": 1}, "NbF3I2": {"spin": "singlet", "reacting_bonds": ["Nb–I 2.60 Å, order 1.22"], "charges_e": ["Nb +0.82"], "dipole_D": 1.31, "symmetry_number": 2}, "HF": {"spin": "singlet", "reacting_bonds": ["H–F 0.93 Å, order 0.97"], "dipole_D": 1.9, "symmetry_number": 1}}, "reaction_enthalpy_at_298_K_kJ_mol": {"ωB97M-V": 45.3, "PW6B95-D3(BJ)": 31.1, "PBE0-D3(BJ)": 30.3, "r²SCAN-D4": 42.8, "CCSD(T)": 28.7, "range": "16.6 kJ/mol, 47% of their mean size", "signs": "agree"}, "of_which_zero_point_kJ_mol": 5.8, "reaction_entropy_at_298_K_J_mol_K": -6.5, "ωB97M-V_reaction_free_energy_at_1_bar_kJ_mol": {"100 °C": 47.9, "200 °C": 48.8, "300 °C": 49.7, "400 °C": 50.5}, "paths": [{"whole_spin": "singlet", "tries": 192, "path": "The lowest found. A lower one may exist.", "stages": [{"saddle_between": "the reactants' complex and the products' complex, by descents in DFT", "imaginary_mode_cm-1": "834i", "enthalpy_over_the_free_reactants_at_298_K_kJ_mol": {"ωB97M-V": 42.9, "PW6B95-D3(BJ)": 37.1, "PBE0-D3(BJ)": 31.0, "r²SCAN-D4": 26.6, "CCSD(T)": 34.8, "range": "16.3 kJ/mol, 47% of their mean size", "signs": "agree"}, "of_which_zero_point_kJ_mol": -0.4, "entropy_at_298_K_J_mol_K": -153.1, "parting": ["Nb–F 2.06 Å, order 0.53", "H–I 1.82 Å, order 0.58"], "forming": ["Nb–I 2.96 Å, order 0.59", "H–F 1.25 Å, order 0.33"], "charge_on_the_first_reactants_atoms_e": -0.04, "structure_Å": "Nb 0.00 0.00 0.00; F -0.66 -1.32 1.08; F -0.36 1.34 1.23; F 0.02 1.55 -1.36; F -0.02 -1.08 -1.51; I 2.56 -0.10 0.41; I -2.74 0.64 -0.91; H -1.23 1.48 -1.46"}], "lowest_complexes_found": [{"what": "the reactants' complex", "enthalpy_over_the_free_reactants_at_298_K_kJ_mol": {"ωB97M-V": -17.5, "PW6B95-D3(BJ)": -19.2, "PBE0-D3(BJ)": -16.6, "r²SCAN-D4": -17.5, "range": "2.6 kJ/mol, 15% of their mean size", "signs": "agree"}, "entropy_at_298_K_J_mol_K": -127.8, "parting": ["Nb–F 1.86 Å, order 0.94", "H–I 1.61 Å, order 0.97"], "forming": ["Nb–I 3.15 Å, order 0.34", "H–F 2.89 Å, order 0.00"], "charge_on_the_first_reactants_atoms_e": -0.21}]}], "rates": {"°C": [100, 200, 300, 400], "log10_rate_constant_cm3_per_molecule_and_s": {"ωB97M-V": [-20.3, -18.9, -18.0, -17.3], "PW6B95-D3(BJ)": [-19.4, -18.2, -17.4, -16.8], "PBE0-D3(BJ)": [-18.6, -17.6, -16.9, -16.3], "r²SCAN-D4": [-18.2, -17.2, -16.5, -16.1], "CCSD(T)": [-19.1, -18.0, -17.2, -16.6], "range": [2.1, 1.7, 1.5, 1.2]}, "ωB97M-V_log10_chance_per_collision": [-10.7, -9.4, -8.5, -7.8], "ωB97M-V_limited_at_300_°C_by": "a saddle", "ωB97M-V_tunnelling_factor_at_the_highest_saddle": [1.2, 1.1, 1.1, 1.1]}, "run_times": ["search over shapes, conformers and spins, with the learned potential OrbMol-v2, 4 runs (2 to 6 atoms): 7 to 26 s each on 4 vCPUs (AMD EPYC, Intel Xeon).", "ωB97X-D3(BJ) relaxations and vibrations, and single points in four functionals, in PySCF, 2 runs (6 atoms): 665 to 1,389 s each on 8 vCPUs (AMD EPYC).", "ωB97X-D3(BJ) relaxations and vibrations, and single points in four functionals, in PySCF, 2 runs (2 atoms): 10 to 11 s each on 4 vCPUs (AMD EPYC).", "search for a reaction's path, with the learned potential OrbMol-v2, 2 runs (8 atoms): 163 to 179 s each on 16 vCPUs (AMD EPYC, Intel Xeon).", "ωB97X-D3(BJ) saddle search and vibrations, and single points in four functionals, in PySCF (8 atoms): 2,660 s on 8 vCPUs (AMD EPYC).", "ωB97X-D3(BJ) relaxation of a complex, its vibrations, and single points in four functionals, in PySCF (8 atoms): 870 s on 8 vCPUs (AMD EPYC).", "CCSD(T) in a triple-zeta basis, and MP2 in that and a quadruple-zeta one, in PySCF, 3 runs (6 to 8 atoms): 521 to 2,937 s each on 16 vCPUs (AMD EPYC).", "CCSD(T) in a triple-zeta basis, and MP2 in that and a quadruple-zeta one, in PySCF, 2 runs (2 atoms): 4 to 5 s each on 4 vCPUs (AMD EPYC)."]}